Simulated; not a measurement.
{"property": "local vibrational modes of a defect", "host": "monoclinic ZrO₂", "formula": "ZrO2", "defect": "F on a site of O paired with an interstitial H", "symbol": "F_O–H_i", "charge": "0", "space_group_of_the_host": "P2_1/c", "series": ["Local modes of an interstitial H paired with another defect, in monoclinic ZrO₂", "Local modes of F_O–H_i in monoclinic ZrO₂, by charge", "Local modes of F_O–H_i(0) across hosts"], "method": "Every value is calculated by DFT, and not measured, in the plane-wave PAW program VASP 6.6.1, and is in the meta-GGA r²SCAN unless it's under another method's name. The cell has 144 sites, on the lattice of r²SCAN in our DFT code, with one mean-value k-point, a cutoff of 500 eV and the PAW files F_GW_new, H_GW, O_GW_new and Zr_sv_GW. Each run began with a rough one in PBEsol. The form and spin that it starts from were the lowest at this charge in HSE06, in a search of many sites, shapes and spins in our DFT code, on an earlier build, in which this charge is stable for some Fermi levels. That leaves out states whose carrier spreads into the host's bands. Such a search misses a lower form in about 4% of cases. r²SCAN relaxed that start, and moved each light atom (H#2 and F#1) by ±0.02 Å along three axes. The other force constants began as the perfect supercell's in r²SCAN, with guessed springs for new bonds. Those that a local mode needs were then calculated, by further moves along it, until at least 95% of it lay along calculated moves. That analysis is by our own code. To compare methods, r²SCAN, the screened hybrid HSE06 and the GGAs PBEsol and RPBE were each set to relax the defect in a cell of 72 sites with one k-point, and to move it there along the highest of those modes, up to three (only the highest of a degenerate set), allowing for a small change in their shape. All keep that one lattice. Each method's own would change its values. There is no dispersion term, spin–orbit coupling, temperature or zero-point expansion of the lattice.", "lab_check": "For modes of H, r²SCAN passed a check against 43 measured lines, mostly stretches, in Si, Ge, III–V and II–VI compounds and oxides. Taking the anharmonic fundamental where one is given, it was 3.3% off on average and 12% at worst, and its changes between defects in one host were 15% off, with the right sign in all 61 that were over 3%. Ten of those stretches have only a harmonic value, which was 5% too high on average. With the same anharmonic shifts, HSE06 was about 4% off (mostly too high), PBEsol 6% (mostly too low) and RPBE 3%. For modes of heavier atoms, r²SCAN passed a check against 45 measured lines in semiconductors, with none in an oxide. It found no mode for one. Its harmonic values of the rest were 2.0% off on average and 9% at worst, and its changes between defects in one host were 8% off, with the right sign in 269 of the 270 that were over 3%. HSE06 was about 2% off, and PBEsol and RPBE 3 to 4% too low. Over both H and heavier atoms, 45 isotope shifts were 4.6% off. Most of the measured lines were read in abstracts, reviews and tables, and no mode in a gap of the host's bands was among them.", "known_error": "Most defects' modes in such crystals differ by under 3% between this cell and a smaller one. But among those for which the smaller was given up, as here, they differed by up to 15%, and no cell larger than this one was tried. Harder PAW files at 950 eV changed 115 defects' modes by 0.5% on average and 7% at most. Moving every atom changed three defects' by at most 0.2%. A mode near a band's edge can count as local in one cell and not in another, and one can be missed if it's weakly localised, above all in a gap, or if it lies mostly on a displaced neighbour. Under 1,000 cm⁻¹ HSE06's values, which come from its forces, are now and then rough. ", "definitions": "A local mode here lies outside the perfect crystal's phonon bands (over 1% above their top, or in a gap and 2.5% clear of them), and has at least 30% of its kinetic energy on the light atoms and their neighbours. The defect's other atoms may have modes of their own, which are given apart, and only where they were calculated and lie over 2% above the bands. The point group is that of the atoms within about 3 Å of the defect, to 0.05 Å. Modes that it makes degenerate are given as one, at their mean, since the cell's shape and its k-points can split them, and can lower the point group too. Wavenumbers are harmonic unless they're called anharmonic, and are for each element's commonest isotope. Whether a mode shows in infrared absorption or Raman scattering isn't calculated. A light atom's force constants and own wavenumbers are with every other atom held, along its three principal axes, and aren't lines of a spectrum. Its quartiles are those of the wavenumbers among which its kinetic energy along that axis is shared once all atoms move. Inside the host's bands these are rough, since they rest mostly on the perfect crystal's force constants, and are no sharp lines. A small v is a vacancy.", "notes": ["A smaller cell, of 72 sites, was tried first and given up. A light atom's bond came out 0.8% off the search's.", "HSE06 has no values, as by our test it relaxed to another structure, or put the unpaired electrons elsewhere.", "PBEsol has no values, as by our test it relaxed to another structure, or put the unpaired electrons elsewhere."], "structure_in_r²SCAN": {"shape": "One F lies 0.47 Å from a 3-fold site of O, with 1 H at 2.15 Å, 3 Zr at 2.17 to 2.30 Å and 5 O at 2.54 to 2.66 Å. One H lies between the sites, with 2 Zr at 2.01 to 2.07 Å, 1 F at 2.15 Å and 3 O at 2.20 to 2.26 Å. Those two atoms are 2.15 Å apart.", "point_group": "C1", "atoms_Å": {"F#1": "0.000 0.000 0.000", "H#2": "1.364 0.775 -1.469", "Zr#3": "1.527 -1.188 -1.064", "Zr#4": "1.899 0.939 -3.460", "Zr#5": "-1.543 1.442 -0.501", "O#6": "3.276 -0.180 -1.967", "O#7": "2.643 2.497 -2.155", "O#8": "0.832 -0.779 -3.025", "Zr#9": "1.068 0.983 1.784", "O#10": "-0.145 -0.523 2.478", "O#11": "-0.664 2.038 1.374", "Zr#12": "3.674 1.369 -0.535", "O#13": "2.514 -0.145 0.682", "O#14": "-0.230 -2.301 -1.244", "O#15": "-2.549 -0.164 0.737"}, "largest_force_left_eV/Å": 0.005}, "electrons_in_r²SCAN": {"net_spin_μB": 0, "least_gap_within_one_spin_at_the_k_point_eV": 3.53, "energies_of_other_net_spins_above_it_unrelaxed_with_72_sites_and_one_k_point_eV": {"2 μB": 3.9}}, "top_of_the_host's_phonon_bands_in_r²SCAN": "806 cm⁻¹, from the force constants of a perfect cell of 144 sites. Those lack the long-range field of the longest longitudinal optical waves, which may lie higher, or in a gap. Without that field a gap among the optical bands can also close, and a mode in it then isn't listed.", "local_modes": [{"r²SCAN_wavenumber_cm⁻¹": 1378, "degeneracy": 1, "lies": "71% above the host's phonon bands", "shares_of_its_kinetic_energy": {"H#2": 0.97}, "moves_for_a_longest_of_1": {"H#2": "0.66 0.32 -0.68"}, "changes_of_bonds_with_those_moves": {"H#2–Zr#3": 0.4, "H#2–Zr#4": -0.85, "F#1–H#2": 1.02, "H#2–O#6": -0.61, "H#2–O#7": -0.85, "H#2–Zr#12": -0.42}, "isotopes_in_r²SCAN": [{"change": "D in place of H at H#2", "wavenumber_cm⁻¹": 991, "shift_cm⁻¹": -387.0, "ratio_of_H's_to_D's": 1.39}], "by_method_with_72_sites_and_one_k_point_cm⁻¹": {"r²SCAN": 1361, "RPBE": 1358}, "methods'_range_as_%_of_their_mean": 0.2}, {"r²SCAN_wavenumber_cm⁻¹": 1328, "degeneracy": 1, "lies": "65% above the host's phonon bands", "shares_of_its_kinetic_energy": {"H#2": 0.97}, "moves_for_a_longest_of_1": {"H#2": "-0.20 0.94 0.26"}, "changes_of_bonds_with_those_moves": {"H#2–Zr#3": 0.89, "H#2–Zr#4": 0.23, "H#2–O#6": 0.66, "H#2–O#7": -0.55, "H#2–O#8": 0.8, "H#2–Zr#12": -0.14}, "isotopes_in_r²SCAN": [{"change": "D in place of H at H#2", "wavenumber_cm⁻¹": 954, "shift_cm⁻¹": -374.6, "ratio_of_H's_to_D's": 1.393}], "by_method_with_72_sites_and_one_k_point_cm⁻¹": {"r²SCAN": 1322, "RPBE": 1302}, "methods'_range_as_%_of_their_mean": 1.5}, {"r²SCAN_wavenumber_cm⁻¹": 964, "degeneracy": 1, "lies": "20% above the host's phonon bands", "shares_of_its_kinetic_energy": {"H#2": 0.81, "O#6": 0.07, "O#8": 0.06}, "moves_for_a_longest_of_1": {"H#2": "-0.73 0.04 -0.69", "O#6": "0.04 -0.04 -0.05", "O#8": "0.03 0.06 0.02"}, "changes_of_bonds_with_those_moves": {"H#2–Zr#3": 0.23, "H#2–Zr#4": -0.48, "H#2–O#6": 0.56, "H#2–O#7": 0.18, "H#2–O#8": -0.68, "H#2–Zr#12": 0.89}, "isotopes_in_r²SCAN": [{"change": "D in place of H at H#2", "no_value": "It then mixes with other modes, or no longer counts as local."}], "by_method_with_72_sites_and_one_k_point_cm⁻¹": {"r²SCAN": 958, "RPBE": 931}, "methods'_range_as_%_of_their_mean": 2.9}], "light_atoms_in_r²SCAN": [{"atom": "H#2", "neighbours_Å": {"Zr#3": 2.011, "Zr#4": 2.069, "F#1": 2.149, "O#6": 2.195, "O#7": 2.252, "O#8": 2.263, "Zr#12": 2.561}, "principal_axes": [{"axis": "0.66 0.30 -0.69", "force_constant_eV/Å²": 6.86, "own_wavenumber_cm⁻¹": 1361, "quartiles_cm⁻¹": [1380, 1380, 1380]}, {"axis": "0.17 -0.95 -0.24", "force_constant_eV/Å²": 6.4, "own_wavenumber_cm⁻¹": 1314, "quartiles_cm⁻¹": [1330, 1330, 1330]}, {"axis": "0.73 -0.04 0.68", "force_constant_eV/Å²": 2.97, "own_wavenumber_cm⁻¹": 895, "quartiles_cm⁻¹": [960, 960, 960]}], "harmonic_zero_point_energy_saved_by_D_meV": 64}, {"atom": "F#1", "neighbours_Å": {"H#2": 2.149, "Zr#5": 2.17, "Zr#3": 2.209, "Zr#9": 2.3, "O#10": 2.536, "O#11": 2.546, "O#13": 2.608, "O#14": 2.626, "O#15": 2.658}, "principal_axes": [{"axis": "-0.79 0.50 0.35", "force_constant_eV/Å²": 13.4, "own_wavenumber_cm⁻¹": 438, "quartiles_cm⁻¹": [370, 420, 460]}, {"axis": "0.41 0.01 0.91", "force_constant_eV/Å²": 7.76, "own_wavenumber_cm⁻¹": 333, "quartiles_cm⁻¹": [270, 300, 350]}, {"axis": "0.46 0.86 -0.21", "force_constant_eV/Å²": 5.13, "own_wavenumber_cm⁻¹": 271, "quartiles_cm⁻¹": [180, 220, 290]}]}], "bonds_by_method_with_72_sites_and_one_k_point_Å": {"mean from H#2 to Zr#3 and Zr#4": {"r²SCAN": 2.048, "RPBE": 2.043}, "F#1–H#2": {"r²SCAN": 2.158, "RPBE": 2.157}}, "host_crystal": {"primitive_cell_Å": ["5.1534 0.0000 -0.0098", "0.0000 5.2249 0.0000", "-0.8617 0.0000 5.2606"], "supercell_matrices": {"144 sites": [[-1, -2, -1], [1, -2, 1], [-2, 1, 1]], "72 sites": [[-1, 1, 1], [-1, -1, 1], [1, 0, 2]]}}, "run_times": ["r²SCAN relaxation, force constants and local modes, in VASP, in the small cell (73 atoms): 2,291 s on 16 vCPUs (Intel Xeon).", "r²SCAN relaxation, force constants and local modes, in VASP, in the main cell (145 atoms): 6,559 s on 32 vCPUs (AMD EPYC).", "r²SCAN relaxation and displacements, in VASP, in the small cell (73 atoms): 833 s on 16 vCPUs (AMD EPYC).", "HSE06 relaxation and displacements, in VASP, in the small cell (73 atoms): 3,260 s on 32 vCPUs (Intel Xeon).", "PBEsol relaxation and displacements, in VASP, in the small cell (73 atoms): 758 s on 16 vCPUs (AMD EPYC).", "RPBE relaxation and displacements, in VASP, in the small cell (73 atoms): 490 s on 16 vCPUs (AMD EPYC).", "r²SCAN single point at another spin, in VASP, in the small cell (73 atoms): 315 s on 16 vCPUs (AMD EPYC)."]}